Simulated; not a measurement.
{"material": "Cc Cu₂SiSe₃(010) on Pnma BaCu₂S₂(100)", "family": "junctions of semiconductors and insulators", "design": {"substrate": "BaCu2S2", "film": "Cu2SiSe3", "fit": 1}, "method": "One abrupt interface between two stoichiometric slabs in vacuum, at 0 K, with the film strained to the substrate. Indices are on the axes of each space group's standard setting. Each crystal was relaxed beforehand in r²SCAN+rVV10 in VASP. The learned potential PET-MAD ranked its faces and endings, and with D3 chose the arrangement, and but for magnetic metals and some other magnets set the film's thinning and inner displacements and each slab's far face, which DFT holds as they are. r²SCAN+rVV10 in our DFT code (PAW, 480 eV, dipole correction) relaxed up to 6 Å on each side of the interface, and the same atoms of each slab alone, for up to three pairs of endings. The values are those of the pair with the highest work of separation less the cost of its two cuts, which is the potential's less what the bare slabs gain in DFT. Band edges are those of the unstrained bulk crystals in HSE06, plus any spin–orbit shift from r²SCAN in VASP, lined up by the atoms' potentials in each slab's middle, and followed to the interface along any field there.", "check_against_measurements": {"summary": "The valence offsets were compared with published measurements on 103 pairs, whatever face was measured, and the conduction offsets on 40, many of them derived from measured gaps. They were 0.91 and 0.93 eV off (root mean square). Half of the valence offsets were within 0.38 eV, but 19 missed by over 1 eV, and the worst by 3.9 eV. Sorted afterwards, those with a face that is said to be made neutral by a partly filled plane, or with a warning of a field, did no better than predicting no change, and those with a gap of over 6 eV were about 1.2 eV off. The work and the dipole are unchecked. About a fifth of the library was added after this comparison: most of its magnets, ordered alloys and semimetals, every crystal of over 24 atoms, and those with Pr, Nd or a noble gas.", "properties": {"valence offset": {"bar": "missed, with a mean error in a change of 0.92 eV, against a bar of 0.35 and 1.76 for predicting no change", "least_change_taken_as_resolved": "0.95 eV"}, "conduction offset": {"bar": "missed, with a mean error in a change of 0.70 eV, against a bar of 0.35 and 1.42 for predicting no change", "least_change_taken_as_resolved": "0.95 eV"}}}, "known_limit": "Our DFT code often warns that a k-mesh, which is shifted off Γ, lacks the crystal's symmetry. For 107 bulk crystals with that warning, the HSE06 gaps were within 0.1 eV of VASP's. Its effect on the slabs is untested.", "warnings": ["Nothing tests how far the two crystals would react in time, or whether this interface could be grown. Other faces, endings or oxygen contents can give very different values."], "caution": "Some of these results are doubtful; see the notes after them.", "substrate": {"formula": "BaCu2S2", "space_group": "Pnma", "lattice_lengths_A": [9.189, 4.003, 10.32], "face": "(100)", "cells_in_the_ending": 1, "outer_planes_before_relaxing": "S, Ba₂ at 0.9 Å, S at 1.7 Å, Cu₂ at 2.5 Å", "on_the_relaxed_bare_face": "each element's outermost atom lies at a depth of 0.0 Å for S, 0.7 Å for Ba and 2.3 Å for Cu", "hse06_gap_eV": 2.03, "r2scan_rvv10_gap_without_spin_orbit_coupling_eV": 1.29, "spin_orbit_coupling_included": true, "bare_ionisation_energy_eV": 3.78, "bare_electron_affinity_eV": 1.74}, "film": {"formula": "Cu2SiSe3", "space_group": "Cc", "lattice_lengths_A": [6.653, 11.686, 6.659], "face": "(010)", "cells_in_the_ending": 1, "outer_planes_before_relaxing": "CuSiSe₂, Cu₂Se₂ at 2.0 Å", "on_the_relaxed_bare_face": "each element's outermost atom lies at a depth of 0.0 Å for Se, 1.0 Å for Cu and 1.0 Å for Si", "note": "The lattice lengths are the unstrained crystal's, and the bare levels the strained film's.", "hse06_gap_eV": 1.41, "r2scan_rvv10_gap_without_spin_orbit_coupling_eV": 0.71, "spin_orbit_coupling_included": true, "bare_ionisation_energy_eV": 5.59, "bare_electron_affinity_eV": 4.18}, "fit": "2 cells of Cu₂SiSe₃(010) on 2 of BaCu₂S₂(100), with [101] along [010], in 82.6 Å² and 196 atoms; the film is strained by +2.9% and −4.5% in the plane and +1.4% along its normal", "values": {"valence_offset_eV": -0.28, "conduction_offset_eV": -0.9, "work_of_separation_J_per_m2": 0.86, "shortest_distance_across_A": 2.12, "interface_dipole_eV": 1.53, "alignment": "staggered (type II), with the lower conduction edge in Cu₂SiSe₃ and the higher valence edge in BaCu₂S₂"}, "standard_errors": {"work_of_separation_J_per_m2": 0.06, "valence_offset_eV": 0.18, "conduction_offset_eV": 0.18, "interface_dipole_eV": 0.76, "shortest_distance_across_A": 0.05}, "definitions": {"valence_offset_eV": "The film's valence edge less the substrate's.", "conduction_offset_eV": "The film's conduction edge less the substrate's.", "work_of_separation_J_per_m2": "The energy to part the interface into two relaxed slabs, with the film still strained.", "shortest_distance_across_A": "The shortest distance between an atom of the substrate and one of the film.", "interface_dipole_eV": "How far joining raises the film's levels against the substrate's, from where a common vacuum level puts them.", "standard_errors": "Rough allowances for tied endings, a field in a slab, charge in r²SCAN's bands or a semimetal's gap on the k-mesh. They aren't statistical, and leave out the method's own error."}, "search": ["the learned potential PET-MAD, with D3's dispersion, relaxed 48 placings of 3 pairs of endings, and has a work of separation of 0.93 J/m² for this one", "BaCu₂S₂ ends, before relaxing and in one cell of its face, in S, Ba₂ at 0.9 Å, S at 1.7 Å, Cu₂ at 2.5 Å", "Cu₂SiSe₃ ends, before relaxing and in one cell of its face, in CuSiSe₂, Cu₂Se₂ at 2.0 Å"], "other_endings": ["in the same DFT with BaCu₂S₂ ending in Ba, S at 0.8 Å, Cu₂ at 1.6 Å, S at 2.0 Å (the cut goes through a plane of Ba₂, and leaves it partly filled, with Ba), which ranks 0.08 J/m² behind: valence offset −0.05 eV, conduction offset −0.67 eV, dipole +2.15 eV and work of separation 0.77 J/m², with a bare ionisation energy of 3.38 eV for BaCu₂S₂ and Si–Cu nearest across (its joined cell's furthest atom, of Cu, moved 1.78 Å; less sure, for a field in a slab, next to no gap in the joined cell and a rearranged joined cell)", "in the same DFT with BaCu₂S₂ ending in Cu₂, S at 0.6 Å, S at 0.9 Å, Cu₂ at 1.4 Å, which ranks 0.11 J/m² behind: valence offset +0.03 eV, conduction offset −0.59 eV, dipole +0.02 eV and work of separation 0.75 J/m², with a bare ionisation energy of 5.60 eV for BaCu₂S₂ and Si–S nearest across (its joined cell's furthest atom, of Cu, moved 1.57 Å; less sure, for next to no gap in the joined cell, a rearranged joined cell, a rearranged bare slab and the start of a reaction or of mixing)", "another pair of endings ties with the first, in this ranking or in the potential's alone, so its values could have come first"], "bonding": "shortest distance across 2.12 Å (Si–S, the film's atom first); contacts within 1.17 times their covalent radii and 0.7 Å of both atoms' shortest: Si–S 1.2 per nm² at 2.12 Å, Cu–S 1.2 per nm² at 2.26 Å, Se–Ba 7.3 per nm² at 3.14–3.51 Å", "structure": {"cell_A": [[8.006, 0.0, 0.0], [0.0, 10.32, 0.0], [0.0, 0.0, 60.48]], "symbols": "Cu Cu S S Cu Cu S Ba Ba S Cu Cu S S Cu Cu S Ba Ba S Cu Cu S S Cu Cu S Ba Ba S Cu Cu S S Cu Cu S Ba Ba S Cu Cu S S Cu Cu S Ba Ba S Cu Cu S S Cu Cu S Ba Ba S Cu Cu S S Cu Cu S Ba Ba S Cu Cu S S Cu Cu S Ba Ba S Cu Cu S S Cu Cu S Ba Ba S Cu Cu S S Cu Cu S Ba Ba S Se Se Si Cu Se Cu Cu Se Cu Si Se Se Se Se Si Cu Se Cu Cu Se Cu Si Se Se Se Se Si Cu Se Cu Cu Se Cu Si Se Se Se Se Si Cu Se Cu Cu Se Cu Si Se Se Se Se Si Cu Se Cu Cu Se Cu Si Se Se Se Se Si Cu Se Cu Cu Se Cu Si Se Se Se Se Si Cu Se Cu Cu Se Cu Si Se Se Se Se Si Cu Se Cu Cu Se Cu Si Se Se", "substrate_atoms": 100, "positions_from_the_learned_potential_A": [[3.0, 0.57, 7.24], [3.0, 6.44, 7.65], [1.0, 1.63, 7.47], [3.0, 8.59, 7.84], [1.0, 3.75, 8.26], [1.0, 9.75, 8.41], [3.0, 4.68, 8.91], [1.0, 6.99, 9.98], [3.0, 1.76, 10.09], [1.0, 9.88, 10.87], [3.0, 4.66, 11.53], [3.0, 9.13, 11.77], [1.0, 3.43, 12.09], [3.0, 6.89, 12.45], [1.0, 1.16, 12.78], [1.0, 5.61, 13.02], [3.0, 0.42, 13.71], [1.0, 8.49, 14.48], [3.0, 3.33, 14.66], [1.0, 5.58, 15.42], [3.0, 0.45, 16.11], [3.0, 6.32, 16.35], [1.0, 1.73, 16.69], [3.0, 8.59, 17.04], [1.0, 4.0, 17.38], [1.0, 9.87, 17.62], [3.0, 4.74, 18.31], [1.0, 6.99, 19.07], [3.0, 1.83, 19.25], [1.0, 9.9, 20.01], [3.0, 4.71, 20.7], [3.0, 9.16, 20.95], [1.0, 3.43, 21.28], [3.0, 6.89, 21.64], [1.0, 1.16, 21.97], [1.0, 5.61, 22.21], [3.0, 0.42, 22.9], [1.0, 8.49, 23.68], [3.0, 3.35, 23.88], [1.0, 5.58, 24.55], [2.97, 0.44, 25.28], [2.99, 6.32, 25.56], [1.0, 1.71, 25.83], [3.02, 8.57, 26.23], [1.0, 3.99, 26.55], [1.0, 9.75, 26.85], [3.0, 4.78, 27.39], [1.0, 6.98, 28.54], [2.98, 1.82, 28.37], [1.01, 10.06, 29.11], [7.0, 0.57, 7.24], [7.0, 6.44, 7.65], [5.0, 1.63, 7.47], [7.01, 8.59, 7.84], [5.0, 3.75, 8.26], [5.0, 9.75, 8.41], [7.01, 4.68, 8.91], [5.0, 6.99, 9.98], [7.0, 1.76, 10.09], [5.0, 9.88, 10.87], [7.0, 4.66, 11.53], [7.0, 9.13, 11.77], [5.0, 3.43, 12.09], [7.01, 6.89, 12.45], [5.0, 1.16, 12.78], [5.0, 5.61, 13.02], [7.01, 0.42, 13.71], [5.0, 8.49, 14.48], [7.01, 3.33, 14.66], [5.0, 5.58, 15.42], [7.01, 0.45, 16.11], [7.01, 6.32, 16.35], [5.0, 1.73, 16.69], [7.01, 8.59, 17.04], [5.0, 4.0, 17.38], [5.0, 9.87, 17.62], [7.01, 4.74, 18.31], [5.0, 6.99, 19.07], [7.01, 1.83, 19.25], [5.0, 9.9, 20.01], [7.01, 4.71, 20.7], [7.01, 9.16, 20.95], [5.0, 3.43, 21.28], [7.01, 6.89, 21.64], [5.0, 1.16, 21.97], [5.0, 5.61, 22.21], [7.01, 0.42, 22.9], [5.01, 8.48, 23.65], [7.01, 3.35, 23.87], [5.01, 5.57, 24.56], [7.03, 0.45, 25.28], [7.02, 6.32, 25.56], [5.01, 1.67, 25.89], [7.01, 8.56, 26.22], [5.01, 3.96, 26.57], [5.01, 9.73, 26.71], [7.02, 4.78, 27.4], [5.0, 6.89, 28.36], [7.04, 1.84, 28.41], [5.01, 10.03, 29.19], [4.93, 0.24, 53.24], [1.16, 0.17, 53.1], [3.06, 1.06, 52.37], [7.02, 0.9, 52.2], [3.0, 2.84, 51.02], [5.01, 9.45, 51.12], [5.02, 4.18, 50.97], [3.05, 8.0, 50.83], [3.14, 1.59, 49.0], [6.91, 1.59, 48.98], [5.12, 0.23, 48.97], [0.96, 0.35, 48.89], [2.96, 8.1, 47.04], [3.1, 2.81, 46.96], [4.9, 4.16, 46.96], [5.12, 9.33, 46.93], [1.03, 0.26, 45.1], [7.04, 1.54, 45.08], [3.04, 1.54, 44.93], [5.04, 0.26, 44.91], [5.12, 4.17, 43.08], [4.9, 9.32, 43.05], [3.1, 7.97, 43.05], [2.96, 2.93, 42.97], [4.96, 0.36, 41.12], [1.1, 0.23, 41.03], [2.9, 1.58, 41.04], [7.12, 1.59, 41.01], [3.04, 2.84, 39.17], [5.04, 9.28, 39.16], [5.04, 4.12, 39.01], [3.04, 8.0, 38.99], [3.12, 1.59, 37.15], [6.9, 1.58, 37.12], [5.1, 0.23, 37.13], [0.96, 0.35, 37.04], [2.98, 8.16, 35.24], [3.11, 2.75, 35.11], [4.9, 4.13, 35.13], [5.14, 9.46, 34.99], [1.04, 0.19, 33.15], [7.04, 1.49, 33.11], [3.04, 1.53, 33.02], [5.02, 0.23, 32.89], [5.01, 3.82, 31.66], [5.02, 9.09, 31.1], [3.14, 7.75, 31.14], [2.85, 3.07, 31.22], [0.93, 5.4, 53.24], [5.16, 5.33, 53.1], [7.06, 6.22, 52.37], [3.01, 6.06, 52.2], [7.0, 8.0, 51.02], [1.01, 4.29, 51.12], [1.02, 9.34, 50.97], [7.05, 2.84, 50.83], [7.14, 6.76, 49.0], [2.91, 6.75, 48.98], [1.11, 5.39, 48.97], [4.96, 5.51, 48.89], [6.96, 2.94, 47.04], [7.1, 7.97, 46.96], [0.89, 9.32, 46.96], [1.11, 4.17, 46.93], [5.04, 5.42, 45.1], [3.04, 6.7, 45.08], [7.05, 6.7, 44.93], [1.03, 5.42, 44.91], [1.12, 9.33, 43.08], [0.9, 4.16, 43.05], [7.11, 2.81, 43.05], [6.96, 8.09, 42.97], [0.96, 5.52, 41.12], [5.1, 5.39, 41.03], [6.9, 6.74, 41.04], [3.11, 6.75, 41.01], [7.04, 8.0, 39.17], [1.04, 4.12, 39.16], [1.04, 9.28, 39.01], [7.04, 2.84, 38.99], [7.12, 6.75, 37.15], [2.9, 6.74, 37.12], [1.1, 5.39, 37.13], [4.96, 5.51, 37.04], [6.96, 2.88, 35.18], [7.06, 8.05, 35.18], [0.9, 9.34, 35.07], [1.12, 4.08, 35.15], [5.05, 5.48, 33.37], [3.02, 6.74, 33.3], [7.08, 6.74, 33.22], [1.04, 5.48, 33.28], [0.99, 9.1, 31.15], [1.01, 4.53, 31.19], [7.19, 3.04, 31.3], [6.88, 7.74, 31.08]], "relaxed_positions_A": [[3.0, 0.57, 7.24], [3.0, 6.44, 7.65], [1.0, 1.63, 7.47], [3.0, 8.59, 7.84], [1.0, 3.75, 8.26], [1.0, 9.75, 8.41], [3.0, 4.68, 8.91], [1.0, 6.99, 9.98], [3.0, 1.76, 10.09], [1.0, 9.88, 10.87], [3.0, 4.66, 11.53], [3.0, 9.13, 11.77], [1.0, 3.43, 12.09], [3.0, 6.89, 12.45], [1.0, 1.16, 12.78], [1.0, 5.61, 13.02], [3.0, 0.42, 13.71], [1.0, 8.49, 14.48], [3.0, 3.33, 14.66], [1.0, 5.58, 15.42], [3.0, 0.45, 16.11], [3.0, 6.32, 16.35], [1.0, 1.73, 16.69], [3.0, 8.59, 17.04], [1.0, 4.0, 17.38], [1.0, 9.87, 17.62], [3.0, 4.74, 18.31], [1.0, 6.99, 19.07], [3.0, 1.83, 19.25], [1.0, 9.9, 20.01], [3.0, 4.71, 20.7], [3.0, 9.16, 20.95], [1.0, 3.43, 21.28], [3.0, 6.89, 21.64], [1.0, 1.16, 21.97], [1.0, 5.61, 22.21], [3.0, 0.42, 22.9], [1.0, 8.49, 23.69], [3.0, 3.35, 23.87], [1.0, 5.59, 24.56], [2.98, 0.42, 25.28], [2.99, 6.3, 25.61], [1.0, 1.73, 25.84], [3.01, 8.57, 26.27], [1.0, 4.04, 26.57], [0.99, 9.81, 26.82], [3.0, 4.79, 27.45], [1.01, 7.01, 28.52], [2.98, 1.82, 28.35], [1.0, 10.08, 29.12], [7.0, 0.57, 7.24], [7.0, 6.44, 7.65], [5.0, 1.63, 7.47], [7.01, 8.59, 7.84], [5.0, 3.75, 8.26], [5.0, 9.75, 8.41], [7.01, 4.68, 8.91], [5.0, 6.99, 9.98], [7.0, 1.76, 10.09], [5.0, 9.88, 10.87], [7.0, 4.66, 11.53], [7.0, 9.13, 11.77], [5.0, 3.43, 12.09], [7.01, 6.89, 12.45], [5.0, 1.16, 12.78], [5.0, 5.61, 13.02], [7.01, 0.42, 13.71], [5.0, 8.49, 14.48], [7.01, 3.33, 14.66], [5.0, 5.58, 15.42], [7.01, 0.45, 16.11], [7.01, 6.32, 16.35], [5.0, 1.73, 16.69], [7.01, 8.59, 17.04], [5.0, 4.0, 17.38], [5.0, 9.87, 17.62], [7.01, 4.74, 18.31], [5.0, 6.99, 19.07], [7.01, 1.83, 19.25], [5.0, 9.9, 20.01], [7.01, 4.71, 20.7], [7.01, 9.16, 20.95], [5.0, 3.43, 21.28], [7.01, 6.89, 21.64], [5.0, 1.16, 21.97], [5.0, 5.61, 22.21], [7.01, 0.42, 22.9], [5.0, 8.48, 23.67], [7.01, 3.34, 23.87], [5.01, 5.58, 24.57], [7.03, 0.43, 25.29], [7.02, 6.3, 25.61], [5.01, 1.7, 25.9], [7.0, 8.56, 26.27], [5.01, 4.02, 26.59], [5.01, 9.77, 26.7], [7.02, 4.79, 27.46], [5.0, 6.92, 28.37], [7.03, 1.84, 28.39], [5.01, 10.05, 29.24], [4.9, 0.3, 53.31], [1.13, 0.23, 53.16], [3.03, 1.12, 52.44], [6.99, 0.96, 52.27], [2.97, 2.9, 51.09], [4.98, 9.51, 51.18], [4.99, 4.24, 51.04], [3.02, 8.06, 50.89], [3.11, 1.65, 49.06], [6.88, 1.65, 49.04], [5.09, 0.28, 49.03], [0.93, 0.4, 48.96], [2.93, 8.16, 47.11], [3.07, 2.87, 47.02], [4.87, 4.21, 47.03], [5.09, 9.39, 47.0], [1.0, 0.32, 45.16], [7.01, 1.6, 45.14], [3.01, 1.6, 45.0], [5.01, 0.31, 44.98], [5.09, 4.23, 43.14], [4.87, 9.37, 43.11], [3.07, 8.03, 43.12], [2.93, 2.99, 43.03], [4.93, 0.41, 41.18], [1.07, 0.29, 41.1], [2.87, 1.63, 41.1], [7.09, 1.65, 41.08], [3.01, 2.9, 39.24], [5.01, 9.34, 39.22], [5.01, 4.18, 39.07], [3.01, 8.05, 39.05], [3.09, 1.65, 37.22], [6.87, 1.63, 37.19], [5.07, 0.29, 37.2], [0.93, 0.41, 37.11], [2.94, 8.19, 35.28], [3.09, 2.78, 35.15], [4.88, 4.19, 35.2], [5.09, 9.46, 35.06], [1.03, 0.22, 33.19], [7.03, 1.5, 33.2], [3.04, 1.51, 33.11], [5.03, 0.24, 32.95], [5.02, 3.82, 31.74], [5.02, 9.12, 31.14], [3.13, 7.79, 31.2], [2.89, 3.0, 31.27], [0.9, 5.46, 53.31], [5.13, 5.39, 53.16], [7.03, 6.28, 52.44], [2.98, 6.12, 52.27], [6.97, 8.06, 51.09], [0.98, 4.35, 51.18], [0.99, 9.4, 51.04], [7.02, 2.9, 50.89], [7.11, 6.81, 49.06], [2.88, 6.81, 49.04], [1.08, 5.44, 49.03], [4.93, 5.56, 48.96], [6.93, 2.99, 47.11], [7.07, 8.03, 47.02], [0.86, 9.37, 47.03], [1.08, 4.23, 47.0], [5.01, 5.48, 45.16], [3.01, 6.76, 45.14], [7.02, 6.76, 45.0], [1.0, 5.47, 44.98], [1.09, 9.39, 43.14], [0.87, 4.21, 43.11], [7.08, 2.87, 43.12], [6.93, 8.15, 43.03], [0.93, 5.58, 41.18], [5.07, 5.45, 41.1], [6.87, 6.79, 41.1], [3.08, 6.81, 41.08], [7.01, 8.06, 39.24], [1.01, 4.18, 39.22], [1.01, 9.34, 39.07], [7.01, 2.89, 39.05], [7.09, 6.81, 37.22], [2.87, 6.79, 37.19], [1.07, 5.45, 37.2], [4.93, 5.57, 37.11], [6.94, 2.92, 35.22], [7.04, 8.08, 35.22], [0.87, 9.39, 35.14], [1.12, 4.08, 35.26], [5.03, 5.52, 33.41], [3.01, 6.75, 33.33], [7.08, 6.73, 33.27], [1.04, 5.47, 33.35], [0.99, 9.13, 31.17], [1.03, 4.41, 31.34], [7.18, 2.99, 31.34], [6.9, 7.76, 31.15]], "largest_force_eV_per_A": 0.065}, "notes_on_the_results": {"warnings": ["The slab of BaCu₂S₂ carries a field, by which its levels are put 0.61 eV higher at the interface than in its middle. The values are less sure for that.", "The joined cell has next to no gap in r²SCAN, so the offsets depend on how the states there are filled."]}, "run_times": ["structure search with the learned potential PET-MAD and D3 (196 atoms): 404 s on 16 vCPUs (AMD EPYC).", "r²SCAN+rVV10 potentials and edges of a bulk crystal in our DFT code, 2 runs (12 to 20 atoms): 8 to 14 s each on 16 vCPUs (AMD EPYC).", "HSE06 band edges of a bulk crystal in our DFT code (20 atoms): 9 s on 60 vCPUs (AMD EPYC).", "HSE06 band edges of a bulk crystal in our DFT code (12 atoms): 31 s on 16 vCPUs (AMD EPYC).", "r²SCAN+rVV10 relaxation of a slab in our DFT code, 7 runs (96 to 196 atoms): 116 to 2,171 s each on 16 vCPUs (AMD EPYC, Intel Xeon).", "r²SCAN+rVV10 single point of a slab in our DFT code, 7 runs (96 to 196 atoms): 73 to 1,060 s each on 16 vCPUs (AMD EPYC, Intel Xeon)."]}